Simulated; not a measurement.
{"formula": "Ra3Ti2S7", "space_group": "I4/mmm", "property": "orbital make-up of the electronic states", "method": {"name": "r²SCAN+rVV10, with Löwdin's projections of the states", "program": "our DFT code", "known_error": "In our tests on 61 crystals, our DFT code and VASP agreed within 0.05 eV on a centre and 1 point on a share nine times in ten, but another choice of orbitals often changes a share by 10 to 60% of itself, and typically moves a centre by 0.1 eV, or by 0.3 for an early metal's d and 0.7 for a metal's p."}, "notes": ["Our DFT code projects the states on free atoms' orbitals, made orthogonal by Löwdin's method, and our own script averages over energy, so counts and shares are approximate.", "A shell's centre is the mean energy of the middle 80% of its filled states, over all its element's atoms, and its marks are the means around their 10% and 90% points. Its count includes its share of the bonds, so a formally empty shell has one too.", "Energies are from the valence-band top, and states are counted down to −17 eV. A shell may have gaps between its marks, so its centre is a mean and needn't be a level. Weight in a distant band can pull a mark far out, and the centre too.", "The shares of the highest filled and the lowest empty state are means over any states that are degenerate with them. Those within 0.3 eV can differ, since a flatter band nearby can outweigh that state.", "The rest of the states lies in shells that aren't named, such as most elements' outer s, or in no orbital, as between the atoms. Most metals' empty p shells aren't projected on, so their neighbours' counts and shares take in part of that weight.", "The empty d shell of Ra is projected on for the shares, and not for the counts.", "The d shell of Ra is wide enough to take in part of the neighbours' states, so its weight in the filled states can be too high.", "The values leave out spin–orbit coupling.", "The remaining notes are on the crystal's structure and ground state.", "Nearly all the compounds of Ra from which the hull is built are copies of like elements' compounds, so a missing competing phase is likelier than usual."], "caution": "The crystal's structure or ground state is in some doubt; see the notes after the results.", "structure": {"cell": {"a": 4.823, "c": 25.694}, "sites": [["Ra", "2a", 0, 0, 0], ["Ra", "4e", 0, 0, 0.1818], ["Ti", "4e", 0, 0, 0.403], ["S", "2b", 0, 0, 0.5], ["S", "4e", 0, 0, 0.3081], ["S", "8g", 0, 0.5, 0.0943]], "relaxed_in": "r²SCAN+rVV10", "starting_structure": "a guess, made by putting other elements into another crystal's structure, with its cell estimated from like compounds, by learned potentials and a fit to DFT's volumes"}, "values": {"filled_shells": {"Ti 3d": {"electrons_per_atom": 2.6, "centre_eV": null, "lower_mark_eV": null, "upper_mark_eV": -1.4}, "S 3p": {"electrons_per_atom": 5.0, "centre_eV": -2.22, "lower_mark_eV": -4.1, "upper_mark_eV": -0.6}}, "shares_within_0.3_eV_of_the_valence_band_top_percent": {"S 3p": 92, "Ra 6d": 4, "Ti 3d": 1, "the rest": 2}, "shares_within_0.3_eV_of_the_conduction_band_bottom_percent": {"Ti 3d": 84, "S 3p": 10, "Ra 6d": 3, "the rest": 3}, "shares_of_the_highest_filled_state_percent": {"S 3p": 97, "Ra 6d": 2, "the rest": 1}, "shares_of_the_lowest_empty_state_percent": {"Ti 3d": 93, "Ra 6d": 4, "the rest": 3}}, "ground_state": {"method": "r²SCAN+rVV10", "program": "our DFT code", "energy_above_hull_meV_per_atom": 42, "magnetic_order": "none"}, "notes_on_the_results": {"notes": ["Part of Ti 3d lies far down, among the s bands, which pull its lower mark down to −7.7 eV, and can pull its centre too, which comes out at −3.04 eV, so neither is given as a value.", "The remaining notes are on the crystal's structure and ground state.", "In r²SCAN+rVV10, a gap as narrow as this crystal's is often half the real one, or less."]}, "run_times": {"this_property": ["Our DFT code, r²SCAN+rVV10 single point with density of states, 2 runs (12 atoms, 6×6×6 k-mesh, 12×12×12 k-mesh for the density of states): 42 to 43 s each on 16 vCPUs (Intel Xeon).", "Of these, the runs added for the analysis of the shells (methods run: r²SCAN+rVV10) used 11 vCPU-minutes.", "Of these, the runs added for the analysis of the band edges (methods run: r²SCAN+rVV10) used 11 vCPU-minutes.", "A calculation may also rest on runs that weren't added for it."]}}